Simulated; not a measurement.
{"material": "Cmcm Nb₂B₃(010) on F-43m AlP(110)", "family": "metals on semiconductors and insulators", "design": {"substrate": "AlP", "film": "Nb2B3", "fit": 1}, "method": "One abrupt interface between two stoichiometric slabs in vacuum, at 0 K, with the film strained to the substrate. Indices are on the axes of each space group's standard setting. Each crystal was relaxed beforehand in r²SCAN+rVV10 in VASP. The learned potential PET-MAD ranked its faces and endings, and with D3 chose the arrangement, and but for magnetic metals and some other magnets set the film's thinning and inner displacements and each slab's far face, which DFT holds as they are. r²SCAN+rVV10 in our DFT code (PAW, 480 eV, dipole correction) relaxed up to 6 Å on each side of the interface, and the same atoms of each slab alone, for up to three pairs of endings. The values are those of the pair with the highest work of separation less the cost of its two cuts, which is the potential's less what the bare slabs gain in DFT. Band edges are those of the unstrained bulk crystals in HSE06, plus any spin–orbit shift from r²SCAN in VASP, lined up by the atoms' potentials in each slab's middle, and followed to the interface along any field there.", "check_against_measurements": {"summary": "The barriers were compared with published measurements on 249 pairs, whatever face was measured and with a pair's two barriers related by its measured gap, and were 0.45 eV off for electrons and 0.53 for holes (root mean square), with the largest misses on wide gaps. Their differences between two substrates under one metal beat predicting none, though for electrons only narrowly without the gaps of over 5 eV, but those between two metals on one substrate didn't: they were 0.44 eV off against 0.38, though 70% of those measured at 0.2 eV or more had the right sign. The works were compared with those of 62 pairs, mostly from liquid drops on ceramics or glass and then raised by 28% (the median by which the solid metals' calculated surface energies exceed their liquids' measured surface tensions), and were 0.76 J/m² too high on average, most of all on nitrides, SiC and diamond, and their differences were worse than predicting none (1.04 against 0.54 J/m²). The dipole is unchecked. Where two metals' barriers were calculated to differ by 0.65 eV or more, the measured difference was typically a third of that, so a ranking of metals is the calculation's, and may not hold in real contacts. The 25 electron barriers that were calculated at 0.6 eV or less, with 1.5 eV or more for holes, were 0.5 eV too low on average. About a fifth of the library was added after this comparison: most of its magnets, ordered alloys and semimetals, every crystal of over 24 atoms, and those with Pr, Nd or a noble gas. Eleven electron barriers with those metals, seven of them Cr's, were then 0.77 eV off, or 0.43 without Cr on BN, which was 2.2 eV too low. Three more were stopped unfinished.", "properties": {"electron barrier": {"bar": "missed, with an error in a change of substrate of 0.63 eV, against a bar of 0.40 and 1.31 for predicting no change", "least_change_taken_as_resolved": "0.65 eV"}, "hole barrier": {"bar": "missed, with an error in a change of substrate of 0.80 eV, against a bar of 0.40 and 1.71 for predicting no change", "least_change_taken_as_resolved": "0.8 eV"}}, "failed": {"a barrier's change between two metals on one substrate": "an error of 0.44 eV, against a bar of 0.40 and 0.38 for predicting no change", "work of separation": "an error in a change of 1.04 J/m², against a bar of 0.45 and 0.54 for predicting no change"}}, "known_limit": "Against measurements of liquid metals on crystals with a gap, this method's works of separation did worse than predicting no change. They are those of ideal, clean faces, and can be many times the measured ones, above all on diamond, SiC and nitrides. Our DFT code often warns that a k-mesh, which is shifted off Γ, lacks the crystal's symmetry. For 107 bulk crystals with that warning, the HSE06 gaps were within 0.1 eV of VASP's. Its effect on the slabs is untested.", "warnings": ["Nothing tests how far the two crystals would react in time, or whether this interface could be grown. Other faces, endings or oxygen contents can give very different values."], "caution": "Some of these results are doubtful; see the notes after them.", "substrate": {"formula": "AlP", "space_group": "F-43m", "lattice_lengths_A": [5.464, 5.464, 5.464], "face": "(110)", "cells_in_the_ending": 1, "outer_planes_before_relaxing": "AlP, AlP at 1.9 Å", "on_the_relaxed_bare_face": "each element's outermost atom lies at a depth of 0.0 Å for P and 0.6 Å for Al", "hse06_gap_eV": 2.27, "r2scan_rvv10_gap_without_spin_orbit_coupling_eV": 1.86, "spin_orbit_coupling_included": false, "bare_ionisation_energy_eV": 6.29, "bare_electron_affinity_eV": 4.02}, "film": {"formula": "Nb2B3", "space_group": "Cmcm", "lattice_lengths_A": [3.302, 19.476, 3.123], "face": "(010)", "cells_in_the_ending": 1, "outer_planes_before_relaxing": "Nb, B at 0.7 Å, B at 1.7 Å, Nb at 2.6 Å", "on_the_relaxed_bare_face": "each element's outermost atom lies at a depth of 0.0 Å for Nb and 0.7 Å for B", "note": "The lattice lengths are the unstrained crystal's, and the bare levels the strained film's.", "bare_work_function_eV": 4.04}, "fit": "6 cells of Nb₂B₃(010) on 3 of AlP(110), with [100] along [1-1-2], in 63.3 Å² and 180 atoms; the film is strained by +1.3% and +1.0% in the plane and −0.4% along its normal", "values": {"electron_barrier_eV": 1.01, "hole_barrier_eV": 1.26, "work_of_separation_J_per_m2": 2.79, "shortest_distance_across_A": 2.44, "interface_dipole_eV": -0.99}, "standard_errors": {}, "definitions": {"electron_barrier_eV": "The substrate's conduction edge less the Fermi level.", "hole_barrier_eV": "The Fermi level less the substrate's valence edge.", "work_of_separation_J_per_m2": "The energy to part the interface into two relaxed slabs, with the film still strained.", "shortest_distance_across_A": "The shortest distance between an atom of the substrate and one of the film.", "interface_dipole_eV": "How far joining raises the film's levels against the substrate's, from where a common vacuum level puts them."}, "search": ["the learned potential PET-MAD, with D3's dispersion, relaxed 32 placings, and has a work of separation of 2.69 J/m² for this one", "AlP ends, before relaxing and in one cell of its face, in AlP, AlP at 1.9 Å", "Nb₂B₃ ends, before relaxing and in one cell of its face, in Nb, B at 0.7 Å, B at 1.7 Å, Nb at 2.6 Å"], "other_endings": [], "bonding": "shortest distance across 2.44 Å (B–Al, the film's atom first); contacts within 1.17 times their covalent radii and 0.7 Å of both atoms' shortest: Nb–P 12.6 per nm² at 2.49–2.80 Å, Nb–Al 15.8 per nm² at 2.75–3.19 Å", "structure": {"cell_A": [[3.863, 5.464, 0.0], [-7.727, 5.464, 0.0], [0.0, 0.0, 50.4]], "symbols": "Al P Al P Al P Al P Al P Al P Al P Al P Al P Al P Al P Al P Al P Al P Al P Al P Al P Al P Al P Al P Al P Al P Al P Al P Al P Al P Al P Al P Al P Al P Nb B B Nb B B Nb B B Nb Nb B B Nb B B Nb B B Nb Nb B B Nb B B Nb B B Nb Nb B B Nb B B Nb B B Nb Nb B B Nb B B Nb B B Nb Nb B B Nb B B Nb B B Nb Nb B B Nb B B Nb B B Nb Nb B B Nb B B Nb B B Nb Nb B B Nb B B Nb B B Nb Nb B B Nb B B Nb B B Nb Nb B B Nb B B Nb B B Nb Nb B B Nb B B Nb B B Nb", "substrate_atoms": 60, "positions_from_the_learned_potential_A": [[-1.94, 7.79, 7.29], [-3.87, 6.69, 6.68], [-3.86, 5.47, 8.71], [-1.93, 9.56, 8.8], [-1.93, 8.18, 10.74], [-3.86, 6.81, 10.7], [-3.86, 5.46, 12.64], [-5.8, 4.1, 12.64], [-1.93, 8.2, 14.58], [-3.86, 6.83, 14.58], [-3.86, 5.46, 16.51], [-5.8, 4.1, 16.51], [-1.93, 8.2, 18.44], [-3.86, 6.83, 18.44], [-3.91, 5.42, 20.32], [-1.98, 9.53, 20.36], [-1.99, 8.03, 22.19], [-3.96, 6.74, 22.24], [-4.3, 5.42, 24.18], [-1.88, 9.04, 24.23], [-5.8, 7.79, 7.29], [-0.0, 1.22, 6.68], [-0.0, 0.0, 8.71], [1.93, 4.1, 8.8], [-5.79, 8.18, 10.74], [0.0, 1.34, 10.7], [0.0, 0.0, 12.64], [1.93, 4.1, 12.64], [1.93, 2.73, 14.58], [0.0, 1.37, 14.58], [0.0, 0.0, 16.51], [1.93, 4.1, 16.51], [1.93, 2.73, 18.44], [-0.0, 1.37, 18.44], [0.01, 0.03, 20.41], [1.96, 4.11, 20.4], [1.97, 2.82, 22.39], [0.02, 1.46, 22.34], [0.25, 1.0, 24.67], [2.09, 3.77, 24.7], [-1.94, 2.33, 7.29], [-0.0, 6.69, 6.68], [-0.0, 5.47, 8.71], [-1.93, 4.1, 8.8], [-1.93, 2.72, 10.74], [0.0, 6.81, 10.7], [-0.0, 5.46, 12.64], [-1.93, 4.1, 12.64], [-1.93, 2.73, 14.58], [0.0, 6.83, 14.58], [-0.0, 5.46, 16.51], [-1.93, 4.1, 16.51], [-1.93, 2.73, 18.44], [0.0, 6.83, 18.44], [0.03, 5.44, 20.34], [-1.93, 4.13, 20.35], [-1.92, 2.8, 22.29], [0.05, 6.85, 22.2], [-0.28, 6.0, 24.38], [-1.75, 4.18, 24.22], [0.17, 1.08, 43.72], [-0.16, 3.36, 43.03], [1.13, 2.45, 42.09], [-1.12, 1.99, 41.19], [1.13, 2.45, 40.31], [-0.16, 3.36, 39.41], [0.17, 1.08, 38.54], [-0.16, 3.36, 37.64], [1.13, 2.45, 36.67], [-1.12, 1.99, 35.96], [1.13, 2.45, 34.11], [-1.12, 1.99, 33.39], [0.16, 1.08, 32.43], [-0.16, 3.36, 31.52], [0.16, 1.08, 30.65], [-1.12, 1.99, 29.75], [3.07, 5.19, 28.87], [-1.12, 1.99, 27.93], [0.17, 1.08, 26.99], [1.77, 6.02, 26.28], [2.1, 3.81, 43.72], [1.77, 6.09, 43.03], [3.06, 5.18, 42.09], [0.81, 4.72, 41.19], [3.06, 5.18, 40.31], [1.77, 6.09, 39.41], [2.1, 3.82, 38.54], [1.78, 6.09, 37.64], [3.06, 5.18, 36.67], [0.81, 4.73, 35.96], [3.06, 5.18, 34.11], [0.81, 4.73, 33.39], [2.1, 3.82, 32.43], [1.78, 6.09, 31.52], [2.09, 3.81, 30.65], [0.81, 4.72, 29.76], [1.12, 2.44, 28.86], [0.79, 4.72, 27.96], [2.09, 3.81, 27.14], [-0.17, 3.4, 26.21], [-2.41, 2.9, 43.72], [-2.73, 5.18, 43.03], [-1.45, 4.27, 42.09], [-3.7, 3.81, 41.19], [-1.45, 4.27, 40.31], [-2.73, 5.18, 39.41], [-2.41, 2.9, 38.54], [-2.73, 5.18, 37.64], [-1.45, 4.27, 36.67], [-3.7, 3.81, 35.96], [-1.45, 4.27, 34.11], [-3.7, 3.82, 33.39], [-2.41, 2.9, 32.43], [-2.73, 5.18, 31.52], [-2.41, 2.9, 30.65], [-3.7, 3.81, 29.77], [0.49, 6.99, 28.88], [-3.7, 3.82, 27.98], [-2.43, 2.88, 27.08], [-0.82, 7.96, 26.29], [-0.48, 5.63, 43.72], [-0.8, 7.91, 43.03], [0.49, 7.0, 42.09], [-1.77, 6.55, 41.19], [0.49, 7.0, 40.31], [-0.8, 7.91, 39.41], [-0.48, 5.64, 38.54], [-0.8, 7.91, 37.64], [0.49, 7.0, 36.67], [-1.77, 6.55, 35.96], [0.49, 7.0, 34.11], [-1.77, 6.55, 33.39], [-0.48, 5.64, 32.43], [-0.8, 7.91, 31.52], [-0.48, 5.63, 30.65], [-1.77, 6.55, 29.76], [-1.44, 4.27, 28.87], [-1.75, 6.56, 27.97], [-0.48, 5.64, 27.05], [-2.71, 5.17, 26.33], [-4.99, 4.72, 43.72], [-5.31, 7.0, 43.03], [-4.02, 6.09, 42.09], [-6.27, 5.64, 41.19], [-4.02, 6.09, 40.31], [-5.31, 7.0, 39.41], [-4.99, 4.73, 38.54], [-5.31, 7.0, 37.64], [-4.02, 6.09, 36.67], [-6.28, 5.64, 35.96], [-4.02, 6.09, 34.11], [-6.28, 5.64, 33.39], [-4.99, 4.73, 32.43], [-5.31, 7.0, 31.52], [-4.99, 4.73, 30.65], [-6.28, 5.64, 29.75], [-2.09, 8.83, 28.87], [-6.29, 5.63, 27.92], [-4.98, 4.74, 27.09], [-3.4, 9.67, 26.22], [-3.05, 7.46, 43.72], [-3.38, 9.73, 43.03], [-2.09, 8.82, 42.09], [-4.34, 8.37, 41.19], [-2.09, 8.82, 40.31], [-3.38, 9.73, 39.41], [-3.05, 7.46, 38.54], [-3.38, 9.73, 37.64], [-2.09, 8.82, 36.67], [-4.34, 8.37, 35.96], [-2.09, 8.82, 34.11], [-4.34, 8.37, 33.39], [-3.06, 7.46, 32.43], [-3.38, 9.73, 31.52], [-3.05, 7.46, 30.65], [-4.34, 8.37, 29.77], [-4.03, 6.1, 28.89], [-4.34, 8.38, 27.98], [-3.05, 7.45, 27.09], [-5.28, 7.05, 26.29]], "relaxed_positions_A": [[-1.94, 7.79, 7.29], [-3.87, 6.69, 6.68], [-3.86, 5.47, 8.71], [-1.93, 9.56, 8.8], [-1.93, 8.18, 10.74], [-3.86, 6.81, 10.7], [-3.86, 5.46, 12.64], [-5.8, 4.1, 12.64], [-1.93, 8.2, 14.58], [-3.86, 6.83, 14.58], [-3.86, 5.46, 16.51], [-5.8, 4.1, 16.51], [-1.93, 8.2, 18.44], [-3.86, 6.83, 18.44], [-3.92, 5.41, 20.32], [-1.98, 9.51, 20.38], [-2.01, 7.98, 22.19], [-3.99, 6.71, 22.26], [-4.45, 5.43, 24.21], [-1.92, 8.97, 24.27], [-5.8, 7.79, 7.29], [-0.0, 1.22, 6.68], [-0.0, 0.0, 8.71], [1.93, 4.1, 8.8], [-5.79, 8.18, 10.74], [0.0, 1.34, 10.7], [0.0, 0.0, 12.64], [1.93, 4.1, 12.64], [1.93, 2.73, 14.58], [0.0, 1.37, 14.58], [0.0, 0.0, 16.51], [1.93, 4.1, 16.51], [1.93, 2.73, 18.44], [0.0, 1.37, 18.44], [0.02, 0.03, 20.41], [1.96, 4.12, 20.4], [1.98, 2.84, 22.39], [0.02, 1.48, 22.32], [0.29, 1.06, 24.62], [2.12, 3.73, 24.73], [-1.94, 2.33, 7.29], [-0.0, 6.69, 6.68], [-0.0, 5.47, 8.71], [-1.93, 4.1, 8.8], [-1.93, 2.72, 10.74], [0.0, 6.81, 10.7], [0.0, 5.46, 12.64], [-1.93, 4.1, 12.64], [-1.93, 2.73, 14.58], [0.0, 6.83, 14.58], [0.0, 5.46, 16.51], [-1.93, 4.1, 16.51], [-1.93, 2.73, 18.44], [0.0, 6.83, 18.44], [0.02, 5.44, 20.34], [-1.94, 4.12, 20.35], [-1.94, 2.81, 22.31], [0.06, 6.82, 22.23], [-0.36, 6.01, 24.41], [-1.78, 4.14, 24.27], [0.18, 1.1, 43.77], [-0.15, 3.37, 43.08], [1.14, 2.47, 42.14], [-1.11, 2.01, 41.23], [1.14, 2.47, 40.35], [-0.15, 3.38, 39.46], [0.18, 1.1, 38.59], [-0.14, 3.38, 37.68], [1.14, 2.47, 36.72], [-1.11, 2.01, 36.0], [1.14, 2.47, 34.16], [-1.11, 2.01, 33.44], [0.18, 1.1, 32.48], [-0.14, 3.38, 31.57], [0.18, 1.1, 30.69], [-1.11, 2.01, 29.79], [3.09, 5.22, 28.91], [-1.12, 2.0, 27.96], [0.18, 1.1, 27.05], [1.8, 6.03, 26.29], [2.11, 3.83, 43.77], [1.79, 6.11, 43.08], [3.07, 5.2, 42.14], [0.82, 4.74, 41.23], [3.07, 5.2, 40.35], [1.79, 6.11, 39.46], [2.11, 3.83, 38.59], [1.79, 6.11, 37.68], [3.07, 5.2, 36.72], [0.82, 4.74, 36.0], [3.07, 5.2, 34.16], [0.82, 4.74, 33.44], [2.11, 3.83, 32.48], [1.79, 6.11, 31.57], [2.11, 3.84, 30.68], [0.82, 4.74, 29.8], [1.13, 2.45, 28.91], [0.82, 4.75, 27.98], [2.11, 3.84, 27.18], [-0.15, 3.41, 26.25], [-2.4, 2.92, 43.77], [-2.72, 5.2, 43.08], [-1.43, 4.29, 42.14], [-3.69, 3.83, 41.23], [-1.43, 4.29, 40.35], [-2.72, 5.2, 39.46], [-2.4, 2.92, 38.59], [-2.72, 5.2, 37.68], [-1.43, 4.29, 36.72], [-3.69, 3.83, 36.0], [-1.43, 4.29, 34.16], [-3.69, 3.83, 33.44], [-2.4, 2.92, 32.48], [-2.72, 5.2, 31.57], [-2.4, 2.92, 30.68], [-3.69, 3.83, 29.79], [0.5, 7.0, 28.92], [-3.69, 3.83, 27.99], [-2.43, 2.88, 27.1], [-0.8, 7.96, 26.31], [-0.47, 5.65, 43.77], [-0.79, 7.93, 43.08], [0.5, 7.02, 42.14], [-1.75, 6.56, 41.23], [0.5, 7.02, 40.35], [-0.79, 7.93, 39.46], [-0.47, 5.65, 38.59], [-0.79, 7.93, 37.68], [0.5, 7.02, 36.72], [-1.76, 6.56, 36.0], [0.5, 7.02, 34.16], [-1.76, 6.57, 33.44], [-0.47, 5.65, 32.48], [-0.79, 7.93, 31.57], [-0.47, 5.65, 30.69], [-1.75, 6.56, 29.79], [-1.43, 4.28, 28.9], [-1.74, 6.57, 27.99], [-0.46, 5.67, 27.07], [-2.7, 5.2, 26.33], [-4.97, 4.74, 43.77], [-5.3, 7.02, 43.08], [-4.01, 6.11, 42.14], [-6.26, 5.65, 41.23], [-4.01, 6.11, 40.35], [-5.3, 7.02, 39.46], [-4.97, 4.74, 38.59], [-5.3, 7.02, 37.68], [-4.01, 6.11, 36.72], [-6.26, 5.65, 36.0], [-4.01, 6.11, 34.16], [-6.26, 5.65, 33.44], [-4.97, 4.74, 32.48], [-5.3, 7.02, 31.57], [-4.98, 4.74, 30.69], [-6.27, 5.66, 29.79], [-2.07, 8.85, 28.91], [-6.27, 5.65, 27.96], [-4.96, 4.76, 27.1], [-3.4, 9.71, 26.26], [-3.04, 7.47, 43.77], [-3.36, 9.75, 43.08], [-2.08, 8.84, 42.14], [-4.33, 8.39, 41.23], [-2.08, 8.84, 40.35], [-3.36, 9.75, 39.46], [-3.04, 7.48, 38.59], [-3.36, 9.75, 37.68], [-2.08, 8.84, 36.72], [-4.33, 8.39, 36.0], [-2.08, 8.84, 34.16], [-4.33, 8.39, 33.44], [-3.04, 7.48, 32.48], [-3.36, 9.75, 31.57], [-3.04, 7.48, 30.69], [-4.33, 8.38, 29.8], [-4.01, 6.11, 28.92], [-4.32, 8.4, 28.01], [-3.04, 7.46, 27.11], [-5.28, 7.08, 26.32]], "largest_force_eV_per_A": 0.073}, "notes_on_the_results": {"warnings": ["The crystals have begun to react or mix, and the values include that. These atoms have lost at least half of their shortest bonds to their own crystal, and are bonded to the other: 1 Al of AlP (from P to Nb) and 1 P of AlP (from Al to Nb)."]}, "run_times": ["structure search with the learned potential PET-MAD and D3 (180 atoms): 241 s on 16 vCPUs (Intel Xeon).", "r²SCAN+rVV10 potentials and edges of a bulk crystal in our DFT code (2 atoms): 12 s on 16 vCPUs (AMD EPYC).", "HSE06 band edges of a bulk crystal in our DFT code (2 atoms): 4 s on 16 vCPUs (AMD EPYC).", "r²SCAN+rVV10 relaxation of a slab in our DFT code, 3 runs (60 to 180 atoms): 21 to 977 s each on 16 vCPUs (AMD EPYC, Intel Xeon).", "r²SCAN+rVV10 single point of a slab in our DFT code, 3 runs (60 to 180 atoms): 30 to 571 s each on 16 vCPUs (AMD EPYC, Intel Xeon)."]}